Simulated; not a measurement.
{"series": "Adsorption of water and the alcohols, ROH, on diamond(111), with one H on each top C atom", "what_changes": "the group R", "about": "These values are gathered from the members' own records, and the series may have further members that aren't given here. A pair of members is compared in the methods that have both. The methods disagree on it if two put it in opposite orders, each by more than any stated margin, and it's otherwise too close to tell if one is within that margin. Signs are counted likewise. A percentage is null where the mean size is within the margin. Agreement between methods doesn't show that they're right.", "quantities": [{"quantity": "adsorption energy, in eV", "methods_and_checks": ["Plane-wave PAW DFT, with one adsorbate in a periodic slab's cell. A learned potential proposed the poses, r²SCAN+rVV10 relaxed the best, and the other functionals took its lowest structure, which they relaxed again on metals and left as it was elsewhere, so another form may be lower in them. Each value is for the lowest structure found in which the adsorbate stays whole, counted from the clean slab and the free adsorbate, and is negative for binding. A member that reacted in every start, or in effect in its lowest structure, is missing. Reactions weren't searched for and no barrier was calculated, so a member with no remark on a lower product may be only metastable too. Members can also differ in their cell, as each one's coverage shows, and unlike surfaces in their slab's thickness and in how fully they're ended."], "members": [{"member": "H2O", "note": "1.1 per nm²; no bond to the surface; its class is unchecked against measurements", "r²SCAN+rVV10": -0.13, "rev-vdW-DF2": -0.1, "RPBE-D3": -0.13, "HSE06-D3": -0.11, "ωB97M-V": -0.12}, {"member": "MeOH", "note": "1.1 per nm²; no bond to the surface; its class is unchecked against measurements", "r²SCAN+rVV10": -0.2, "rev-vdW-DF2": -0.17, "RPBE-D3": -0.18, "HSE06-D3": -0.18, "ωB97M-V": -0.22}, {"member": "EtOH", "note": "1.1 per nm²; no bond to the surface; its class is unchecked against measurements", "r²SCAN+rVV10": -0.25, "rev-vdW-DF2": -0.21, "RPBE-D3": -0.23, "HSE06-D3": -0.24, "ωB97M-V": -0.28}], "agreement": {"margin": 0.05, "all methods": {"on_each_member's_sign": {"agree": 3, "disagree": 0}, "on_each_pair's_order": {"agree": 1, "disagree": 0, "too_close_to_tell": 2}}, "rev-vdW-DF2 against r²SCAN+rVV10": {"on_each_member's_sign": {"agree": 3, "disagree": 0}, "on_each_pair's_order": {"agree": 2, "disagree": 0, "too_close_to_tell": 1}, "mean_difference": 0.0333, "mean_absolute_difference_as_percent_of_the_mean_size": 17.2, "mean_absolute_difference_in_changes_between_members_as_percent_of_their_mean_size": 8.3}, "RPBE-D3 against r²SCAN+rVV10": {"on_each_member's_sign": {"agree": 3, "disagree": 0}, "on_each_pair's_order": {"agree": 1, "disagree": 0, "too_close_to_tell": 2}, "mean_difference": 0.0133, "mean_absolute_difference_as_percent_of_the_mean_size": 6.9, "mean_absolute_difference_in_changes_between_members_as_percent_of_their_mean_size": 16.7}, "HSE06-D3 against r²SCAN+rVV10": {"on_each_member's_sign": {"agree": 3, "disagree": 0}, "on_each_pair's_order": {"agree": 2, "disagree": 0, "too_close_to_tell": 1}, "mean_difference": 0.0167, "mean_absolute_difference_as_percent_of_the_mean_size": 8.6, "mean_absolute_difference_in_changes_between_members_as_percent_of_their_mean_size": 8.3}, "ωB97M-V against r²SCAN+rVV10": {"on_each_member's_sign": {"agree": 3, "disagree": 0}, "on_each_pair's_order": {"agree": 2, "disagree": 0, "too_close_to_tell": 1}, "mean_difference": -0.0133, "mean_absolute_difference_as_percent_of_the_mean_size": 10.3, "mean_absolute_difference_in_changes_between_members_as_percent_of_their_mean_size": 33.3}}}]}